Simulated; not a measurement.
{"formula": "Ba3Ag5", "space_group": "Cmcm", "property": "plasma frequency and Fermi velocity", "method": {"name": "r²SCAN", "program": "The DFT code and BoltzTraP2 26.3.1", "known_error": "In our tests on 28 metals, its plasma frequencies missed the measured ones by 13% in the median and were mostly too high, most of all in the magnets Fe and FeSn, at 1.7 and 2.6 times the measured."}, "notes": ["BoltzTraP2 interpolated the bands from 525 irreducible k-points. The sums over the Fermi surface are at 300 K, without spin–orbit coupling. The plasma frequency is Drude's, unscreened. All electrons are taken to have one mean free path λ, which isn't calculated. Correlations that make electrons heavier are left out."], "values": {"plasma_frequency_eV": 2.63, "rms_fermi_velocity_1e5_m_per_s": 4.45, "resistivity_times_mean_free_path_1e-16_ohm_m2": 34.1, "lowest_plasma_frequency_eV": 2.44, "highest_plasma_frequency_eV": 2.94, "resistivity_times_mean_free_path_along_best_axis_1e-16_ohm_m2": 28.5, "resistivity_times_mean_free_path_along_worst_axis_1e-16_ohm_m2": 38.6}, "structure": {"cell": {"a": 4.827, "b": 12.084, "c": 17.284}, "sites": [["Ba", "4c", 0, 0.1003, 0.25], ["Ba", "8f", 0, 0.3775, 0.0921], ["Ag", "4c", 0, 0.8057, 0.25], ["Ag", "8f", 0, 0.0903, 0.0506], ["Ag", "8f", 0, 0.3276, 0.6125]], "relaxed_in": "r²SCAN", "starting_structure": "a guess, made by putting other elements into another crystal's structure, and relaxing or resizing it with learned potentials"}, "ground_state": {"method": "r²SCAN", "program": "dft", "energy_above_hull_meV_per_atom": 5, "magnetic_order": "none"}, "notes_on_the_results": {"notes": ["The plasma frequency is 2.94 eV along c, 2.47 along a and 2.44 along b, with a root mean square of 2.63. On their own k-mesh, these sums have 0.42 states per eV and atom at the Fermi level.", "The resistivity times λ is 28.5 × 10⁻¹⁶ Ω m² along c, 37.1 along a and 38.6 along b, with a harmonic mean of 34.1."]}, "run_times": {"this_property": ["r²SCAN single point with band energies, 7 runs (16 atoms, 120 k-points): from 15 s (bands at 42 k-points) to 2.0 min (bands at 525 k-points) on 16 vCPUs, summing to 6.1 min.", "BoltzTraP2, band interpolation and Boltzmann transport, 4 runs (16 atoms, 9 bands): from 3 s (42 irreducible k-points) to 4 s (525 irreducible k-points) on 4 vCPUs (Intel Xeon), summing to 13 s.", "Together these used 99 vCPU-minutes."]}}